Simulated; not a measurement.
{"film": "amorphous In–Ga–Zn oxide (In:Ga:Zn = 1:3:2)", "defect": "an oxygen vacancy", "series": "Oxygen vacancies in amorphous In–Ga–Zn oxide (In:Ga:Zn = 1:3:2), from site to site", "method": "Plane-wave PAW DFT in our DFT code, at the one k-point (¼, ¼, ¼) and at the film's own fixed lattice. r²SCAN found the structures, with the middle of a smooth cutoff at 330 eV in the searches and then at 540 eV. HSE06, DD-PBE0 and HISS are single points at those structures, at 510 eV. DD-PBE0 has 1/ε∞ = 0.294 of exact exchange, by the film's calculated ε∞, and HISS is a double range-separated hybrid. An even number of electrons was relaxed without spin, and then tested for a lower magnetic state in r²SCAN, but in the hybrids only at saddles with a narrow gap. \"HSE06, relaxed\" is no single point, but has each structure converged again in HSE06. At each charge DFT relaxed starting structures about the site, and for a full shell that stayed there a learned potential proposed more. The lowest form at the site was taken, which needn't be the lowest in the cell. Where hops were searched, it then settled, step by step, into any lower minimum that it reaches with its electrons kept, either over less than 0.2 eV or, if that minimum is no hop away, by a way no higher than its lowest hop. Values are for the settled form unless they say otherwise. A vacancy lies at that O site of the perfect film which is left over when all O are matched to those by the least movement, so it can move while trapped electrons stay on some of the same metals. An ionised one often settles at another site, and its main level then includes that move. Annealing, which wasn't done, would let an ionised one find lower sites and the glass close up further about it, and so raise its levels. A hop moves an O or H by over 1.5 Å to another site, or changes what an H is bonded to. It keeps any trapped electrons at every minimum and saddle on its way, and in r²SCAN has a barrier back of at least 0.15 eV. Its barrier is r²SCAN's highest saddle over the start, with no zero-point energy or correction for images. Where it has several, those within 0.1 eV of that one were tested too, and some lower ones, as where its prefactor is large. Its rate adds the waiting time over any of them that lengthens the wait by a quarter or more in some method. An untested one may still be the slowest. A rate is along that one way, and counts no time in any minimum but the start. A hop's end may fall further. A single hop may be undone, so these aren't the activation energies of diffusion. Climbing-image nudged elastic bands (NEBs) ran towards the likeliest neighbouring minima. A saddle was sought at each hump, and any that converged was relaxed down both sides, until saddles, or NEBs with no hump, joined the two ends, or a few rounds had run. The lowest hops found are given, with each sort of end in turn. Rates are from harmonic transition-state theory with quantum modes and no thermal expansion, times Skodje and Truhlar's tunnelling factor for a parabolic barrier. A prefactor is one saddle's rate divided by exp(−barrier/kT), so it includes the zero-point energy, which the barrier leaves out. Every method's rate has r²SCAN's prefactor, in which any other mode within 15 cm⁻¹ of zero counts as 15. The modes are the whole cell's, at the lower cutoff. Structures and charges are r²SCAN's. In, Ga and Zn count as bonded to O within 2.65, 2.35 and 2.5 Å, and to H within 2.45, 2.2 and 2.25. A bond to O is broken or made if it passes that by 0.15 Å on both sides. Coordinates are in Å from the O, the vacant site, the H or the middle of two H.", "film's_making": "The film is modelled by 8 cubic, periodic and stoichiometric cells of 168 atoms, with no surface and no hydrogen of their own. A learned potential cooled each from a melt, at 10 K/ps from 1,900 to 700 K, at no pressure. r²SCAN relaxed the cells to zero pressure, though a cube keeps a shear stress of about 1 GPa, and aged them: it put a vacancy (neutral, and +2) or a proton at each O, or a hydride beside each metal atom, relaxed, undid that and relaxed again, and kept any form that was over 0.04 eV lower with no O–O or metal–metal bond. A wider search can still find lower ones. A sputtered or ALD film isn't made so, and its structure may differ.", "known_errors": "At 34 sites r²SCAN's search was repeated with twice the effort and another seed. Of their 50 lowest barriers, 37 stayed within 0.05 eV. The rest moved by a median of 24%, and three several-fold, mostly as the defect began in another form. At the full cutoff and with opposite finite differences, 12 hops' r²SCAN prefactors moved by 0.08 of a decade (root mean square; 20%), but the harmonic approximation itself wasn't tested. Converged again in cells eight times as large, in r²SCAN at the lower cutoff, 61 barriers moved by 0.10 eV (root mean square; 12% of their mean), and most where the defect rearranges the film widely. Nine more had saddles whose filled level lay over r²SCAN's conduction edge or within 0.3 eV of it, and at least four of those ionised. Even with their electrons kept at the defect, the nine fell by 25% on average (17% in HSE06 at those structures), and two by over 75%. At the same structures, 31 r²SCAN barriers differed in VASP by 0.05 eV (root mean square; 6%). Against the RPA at the same structures, 36 barriers of defects with H were on average 12% lower in r²SCAN, and 7 to 8% in HSE06 and DD-PBE0, while HISS's scattered by 12%. For 24 of bare vacancies, the root mean square difference was 5% in HSE06 and DD-PBE0, 10% in r²SCAN and 14% in HISS. ", "lab_check": "We found no measured barrier or rate that is known to be this defect's, so these values are unchecked. Models of films' anneals and transistors' drift that were built on like calculations have missed their tests against measurements.", "cell": {"atoms": "In12 Ga36 Zn24 O96", "side_Å": 12.89, "film's_density_g/cm³": 5.48}, "site": "cell 5, site 98 (InGaZn2), an O that was chosen at random, apart from its cell's others", "charges": [{"charge": "+2", "start": {"vacant_O_site_in_the_perfect_film": {"its_metals_(and_how_many_O_each_has)": "Ga at 1.90 Å (5 O), Zn at 1.96 Å (4 O), In at 2.12 Å (5 O), Zn at 2.16 Å (5 O)", "Bader_charge_e": -1.3, "electron's_potential_energy_over_the_mean_at_O_eV": 0.41}}, "search": "12 relaxations at neighbouring places, 40 NEBs and 44 saddles, after pooling with another search in this cell", "hops": [{"hop": "the vacancy moves", "saddles_on_the_way": 2, "film's_change": {"furthest_move": "O by 1.52 Å", "move_over_0.5_Å": "9 O, 3 Zn, 2 Ga and 2 In", "bonds_broken": "2 In–O, 2 Ga–O and 3 Zn–O", "bonds_made": "2 In–O, 1 Ga–O and 3 Zn–O"}, "saddle": {"its_unstable_mode_moves_most": "O", "moving_O's_metals": "Ga at 1.86 Å (5 O), Zn at 1.93 Å (4 O), In at 2.59 Å (6 O), In at 2.59 Å (5 O)", "atoms_within_3.5_Å_of_the_moving_O_xyz": "O 0.00 0.00 0.00; Ga -1.57 0.68 -0.75; Zn -0.30 -1.59 1.06; In 1.01 -0.21 -2.38; In -0.57 1.43 2.09; O -0.02 1.66 -2.06; O -1.88 1.93 0.59; O -2.68 -0.79 -0.22; O 1.58 -2.03 1.33; O 2.68 -0.08 -1.26; O -0.93 -0.52 2.80; Zn 2.39 -0.47 1.94; Zn 0.71 3.04 -0.98", "imaginary_wavenumber_cm⁻¹": 147}, "end": {"metals_about_the_emptied_site": "InGaZn"}, "end_over_the_start_eV": {"r²SCAN": 0.03, "HSE06": -0.09, "DD-PBE0": -0.13, "HISS": -0.3, "HSE06, relaxed": -0.08}, "barrier_eV": {"r²SCAN": 0.39, "HSE06": 0.34, "DD-PBE0": 0.32, "HISS": 0.2, "HSE06, relaxed": 0.35}, "barrier's_range_across_methods": {"eV": 0.19, "percent_of_their_mean": 59}, "zero-point_change_eV": 0.03, "other_saddles_that_slow_it": [{"over_r²SCAN's_highest_eV": {"r²SCAN": -0.01, "HSE06": 0.04, "DD-PBE0": 0.06, "HISS": 0.17}, "imaginary_wavenumber_cm⁻¹": 65, "zero-point_change_eV": -0.01, "prefactor_THz": {"100 °C": 3.1, "250 °C": 3.2, "400 °C": 3.2}}], "rates": {"100 °C": {"prefactor_THz": 0.47, "log10_of_the_rate_per_second": {"r²SCAN": 6.3, "HSE06": 6.9, "DD-PBE0": 7.0, "HISS": 7.4, "HSE06, relaxed": 6.8}, "range_in_decades": 1.1}, "250 °C": {"prefactor_THz": 0.6, "log10_of_the_rate_per_second": {"r²SCAN": 8.0, "HSE06": 8.3, "DD-PBE0": 8.4, "HISS": 8.8, "HSE06, relaxed": 8.3}, "range_in_decades": 0.9}, "400 °C": {"prefactor_THz": 0.68, "log10_of_the_rate_per_second": {"r²SCAN": 8.8, "HSE06": 9.1, "DD-PBE0": 9.2, "HISS": 9.6, "HSE06, relaxed": 9.1}, "range_in_decades": 0.8}}, "notes": ["Its rates count the other saddle given too, while the barrier and the prefactor beside them are those of r²SCAN's highest alone. A height over it is from single points at both saddles, as the search left them, with spin tested only at a narrow gap. Relaxed HSE06 takes HSE06's."]}, {"hop": "the vacancy moves", "saddles_on_the_way": 6, "at_the_highest": "a rearrangement on the way", "film's_change": {"furthest_move": "O by 1.50 Å", "move_over_0.5_Å": "12 O, 1 In, 4 Ga and 3 Zn", "bonds_broken": "4 In–O, 3 Ga–O and 3 Zn–O", "bonds_made": "3 In–O, 3 Ga–O and 2 Zn–O"}, "saddle": {"its_unstable_mode_moves_most": "O", "moving_O's_metals": "Ga at 1.87 Å (5 O), In at 2.09 Å (5 O), Ga at 2.30 Å (5 O)", "atoms_within_3.5_Å_of_the_moving_O_xyz": "O 0.00 0.00 0.00; Ga 0.20 -1.37 1.26; In 0.47 0.42 -1.99; Ga 0.72 1.52 1.58; Ga -2.27 0.41 0.84; O -1.07 1.95 1.41; O -1.56 -1.21 1.79; O 1.10 -0.10 2.45; O 1.34 -2.70 -0.27; O 2.31 -0.54 -1.96; O 1.80 2.55 0.49; O -0.95 -0.70 -2.99; O 0.00 2.38 -2.33; O -3.18 -0.94 -0.42", "imaginary_wavenumber_cm⁻¹": 94}, "end": {"metals_about_the_emptied_site": "In2Ga"}, "end_over_the_start_eV": {"r²SCAN": 0.37, "HSE06": 0.21, "DD-PBE0": 0.14, "HISS": -0.06, "HSE06, relaxed": 0.2}, "barrier_eV": {"r²SCAN": 0.82, "HSE06": 0.75, "DD-PBE0": 0.72, "HISS": 0.59, "HSE06, relaxed": 0.75}, "barrier's_range_across_methods": {"eV": 0.23, "percent_of_their_mean": 32}, "zero-point_change_eV": 0.04, "other_saddles_that_slow_it": [{"over_r²SCAN's_highest_eV": {"r²SCAN": -0.12, "HSE06": -0.23, "DD-PBE0": -0.3, "HISS": -0.5}, "imaginary_wavenumber_cm⁻¹": 57, "zero-point_change_eV": 0.1, "prefactor_THz": {"100 °C": 0.073, "250 °C": 0.13, "400 °C": 0.17}}], "rates": {"100 °C": {"prefactor_THz": 0.48, "log10_of_the_rate_per_second": {"r²SCAN": 0.5, "HSE06": 1.6, "DD-PBE0": 2.0, "HISS": 3.7, "HSE06, relaxed": 1.6}, "range_in_decades": 3.2}, "250 °C": {"prefactor_THz": 0.62, "log10_of_the_rate_per_second": {"r²SCAN": 3.8, "HSE06": 4.6, "DD-PBE0": 4.9, "HISS": 6.1, "HSE06, relaxed": 4.6}, "range_in_decades": 2.4}, "400 °C": {"prefactor_THz": 0.7, "log10_of_the_rate_per_second": {"r²SCAN": 5.5, "HSE06": 6.2, "DD-PBE0": 6.5, "HISS": 7.4, "HSE06, relaxed": 6.2}, "range_in_decades": 1.9}}, "notes": ["Its rates count the other saddle given too, while the barrier and the prefactor beside them are those of r²SCAN's highest alone. A height over it is from single points at both saddles, as the search left them, with spin tested only at a narrow gap. Relaxed HSE06 takes HSE06's."]}, {"hop": "the vacancy moves", "saddles_on_the_way": 4, "film's_change": {"furthest_move": "O by 2.77 Å", "move_over_0.5_Å": "16 O, 4 Ga, 4 In and 5 Zn", "bonds_broken": "2 In–O, 5 Ga–O and 6 Zn–O", "bonds_made": "2 In–O, 3 Ga–O and 6 Zn–O"}, "saddle": {"its_unstable_mode_moves_most": "O", "moving_O's_metals": "Ga at 1.78 Å (4 O), In at 2.04 Å (5 O)", "atoms_within_3.5_Å_of_the_moving_O_xyz": "O 0.00 0.00 0.00; Ga -1.73 0.32 0.23; In 1.03 -0.84 -1.55; O 2.67 -0.32 -0.45; O 1.25 0.86 2.27; Ga 2.48 0.84 0.91; O -1.93 1.52 1.58; O -2.48 1.05 -1.30; Zn -0.48 -1.92 2.28; O -0.58 -1.25 -2.71; O -2.68 -1.15 0.87; Zn 0.69 3.04 0.14; In -0.51 1.40 3.11; Ga -1.41 2.21 -2.29; O 2.47 2.46 0.03", "imaginary_wavenumber_cm⁻¹": 140}, "end": {"metals_about_the_emptied_site": "InGa2Zn"}, "end_over_the_start_eV": {"r²SCAN": -0.01, "HSE06": -0.27, "DD-PBE0": -0.36, "HISS": -0.68, "HSE06, relaxed": -0.27}, "barrier_eV": {"r²SCAN": 1.05, "HSE06": 0.82, "DD-PBE0": 0.73, "HISS": 0.41, "HSE06, relaxed": 0.82}, "barrier's_range_across_methods": {"eV": 0.63, "percent_of_their_mean": 83}, "zero-point_change_eV": 0.1, "rates": {"100 °C": {"prefactor_THz": 0.068, "log10_of_the_rate_per_second": {"r²SCAN": -3.3, "HSE06": -0.2, "DD-PBE0": 0.9, "HISS": 5.3, "HSE06, relaxed": -0.2}, "range_in_decades": 8.6}, "250 °C": {"prefactor_THz": 0.13, "log10_of_the_rate_per_second": {"r²SCAN": 1.0, "HSE06": 3.2, "DD-PBE0": 4.0, "HISS": 7.1, "HSE06, relaxed": 3.2}, "range_in_decades": 6.1}, "400 °C": {"prefactor_THz": 0.17, "log10_of_the_rate_per_second": {"r²SCAN": 3.4, "HSE06": 5.1, "DD-PBE0": 5.7, "HISS": 8.1, "HSE06, relaxed": 5.1}, "range_in_decades": 4.8}}}]}, {"charge": "0", "start": {"vacant_O_site_in_the_perfect_film": {"its_metals_(and_how_many_O_each_has)": "Ga at 1.90 Å (5 O), Zn at 1.96 Å (4 O), In at 2.12 Å (5 O), Zn at 2.16 Å (5 O)", "Bader_charge_e": -1.3, "electron's_potential_energy_over_the_mean_at_O_eV": 0.41}, "trapped_electrons": {"of_the_highest_filled_level": "In with 4 O has 24% (and gains 0.81 e), Zn with 3 O has 13% (and gains 0.24 e)", "closest_of_those_metals": "In–Zn at 2.88 Å, against 3.71 in the perfect film"}}, "search": "13 relaxations at neighbouring places, 12 NEBs and 17 saddles", "ionising": "It can give electrons to the conduction band. In r²SCAN the lowest such way found has its top 0.46 eV over the start. That is only an upper bound, and has no rate, since the band lies well over its true edge at this k-point.", "hops": "None with a converged saddle and its electrons trapped all the way was found within about 3.5 eV, which doesn't show that there is none."}], "note_on_the_runs": "A run of rough relaxations has up to four, with the time of all and the steps of the longest.", "run_times": ["rough r²SCAN relaxations of a search, in our DFT code, 7 runs (167 atoms): 48 to 531 s each on 8 vCPUs (AMD EPYC, Intel Xeon).", "rough r²SCAN bands, with their saddles and descents, in our DFT code, 52 runs (167 atoms): 115 to 2,188 s each on 8 vCPUs (AMD EPYC, AMD EPYC 9755, AMD EPYC 9845, Intel Xeon).", "a rough r²SCAN saddle and its descents, in our DFT code, 2 runs (167 atoms): 605 to 668 s each on 4 vCPUs (Intel Xeon).", "r²SCAN saddle search and single point, in our DFT code, 5 runs (167 atoms): 220 to 568 s each on 8 vCPUs (AMD EPYC, AMD EPYC 9755).", "single points in HSE06, DD-PBE0, HISS, with the search for lower states, in our DFT code, 4 runs (167 atoms): 39 to 53 s each on one H100.", "HSE06 saddle search and single point, in our DFT code, 2 runs (167 atoms): 26 to 36 s each on one H100.", "r²SCAN relaxation and single point, in our DFT code, 3 runs (167 atoms): 231 to 304 s each on 8 vCPUs (AMD EPYC, AMD EPYC 9755).", "HSE06 relaxation and single point, in our DFT code, 2 runs (167 atoms): 23 to 24 s each on one H100.", "the whole cell's rough r²SCAN force constants, by finite differences, in our DFT code, 7 runs (167 atoms): 170 to 212 s each on one H100.", "single points in HSE06, DD-PBE0, HISS, with the search for lower states, in our DFT code, 2 runs (167 atoms): 52 to 57 s each on one H200.", "HSE06 saddle search and single point, in our DFT code (167 atoms): 27 s on one H200.", "HSE06 relaxation and single point, in our DFT code (167 atoms): 25 s on one H200.", "the whole cell's rough r²SCAN force constants, by finite differences, in our DFT code (167 atoms): 158 s on one H200.", "single points in r²SCAN, HSE06, DD-PBE0, HISS, with the search for lower states, in our DFT code, 7 runs (167 atoms): 43 to 49 s each on one H100."]}